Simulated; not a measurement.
{"series": "Selective deposition: Ru(EtCp)₂ [bis(ethylcyclopentadienyl)ruthenium] on a layer of each inhibitor on bare Cu(100)", "what_changes": "the inhibitor", "about": "These values are gathered from the members' own records, and the series may have further members that aren't given here. A pair of members is compared in the methods that have both. The methods disagree on it if two put it in opposite orders, each by more than any stated margin, and it's otherwise too close to tell if one is within that margin. Signs are counted likewise. A percentage is null where the mean size is within the margin. Agreement between methods doesn't show that they're right.", "quantities": [{"quantity": "the whole precursor's adsorption energy on the full layer, in eV", "methods_and_checks": ["Plane-wave PAW DFT on slabs in the DFT code. Learned potentials proposed the structures, r²SCAN+rVV10 converged them, and any other method is a single point on those. Energies have no zero-point terms. Each member has the fastest of its searched reactions, by transition-state theory at 250 °C and 10 Pa, so the sort can change along the series. A product can fall back until its by-product leaves, or until a further step uses it up, which is assumed to take a second. An H atom that splits off an arriving molecule on a metal is assumed not to return. The layer is one packing in a small periodic cell, on an ideal slab, and a missing molecule repeats in every cell. A real layer has a range of gaps, and boundaries and dirt, and can spread aside to make room. A co-reactant can also change it, as by hydrolysing a silane's remaining ligands. So these numbers don't say whether a real film grows. No barrier in a layer has been checked against a measurement. Forty cases on layers were searched again, from another seed and with twice the effort. In r²SCAN+rVV10, 76 bound states moved by 0.06 eV on average (5% of the binding), and three were lower by 0.2 to 0.9 eV. 126 reactions' tops moved by 0.15 eV (13% of their mean distance from the gas's level): 12 were lower by 0.2 to 1.3 eV, and 14 higher by 0.2 to 1.0. So the fastest rate at 250 °C moved over a hundredfold on 17 of 75 faces. Both searches share their potentials and their rules for sites, and can miss the same path. These are calculated steps on ideal slabs, and no forecast of whether or where a film grows, even where the methods agree. A rule that we built on such steps called 22 of 50 published cases of selective deposition rightly (44%), where always saying “no selectivity” gets 25."], "members": [{"member": "SiMe₃(NMe₂) [(dimethylamino)trimethylsilane]", "r²SCAN+rVV10": -0.81, "rev-vdW-DF2": -0.73, "optB88-vdW": -1.05}, {"member": "aniline", "r²SCAN+rVV10": -0.85, "rev-vdW-DF2": -0.77, "optB88-vdW": -1.08}]}, {"quantity": "the energy of the fastest reaction's top on the full layer, from the reactants, in eV", "methods_and_checks": ["Plane-wave PAW DFT on slabs in the DFT code. Learned potentials proposed the structures, r²SCAN+rVV10 converged them, and any other method is a single point on those. Energies have no zero-point terms. Each member has the fastest of its searched reactions, by transition-state theory at 250 °C and 10 Pa, so the sort can change along the series. A product can fall back until its by-product leaves, or until a further step uses it up, which is assumed to take a second. An H atom that splits off an arriving molecule on a metal is assumed not to return. The layer is one packing in a small periodic cell, on an ideal slab, and a missing molecule repeats in every cell. A real layer has a range of gaps, and boundaries and dirt, and can spread aside to make room. A co-reactant can also change it, as by hydrolysing a silane's remaining ligands. So these numbers don't say whether a real film grows. No barrier in a layer has been checked against a measurement. Forty cases on layers were searched again, from another seed and with twice the effort. In r²SCAN+rVV10, 76 bound states moved by 0.06 eV on average (5% of the binding), and three were lower by 0.2 to 0.9 eV. 126 reactions' tops moved by 0.15 eV (13% of their mean distance from the gas's level): 12 were lower by 0.2 to 1.3 eV, and 14 higher by 0.2 to 1.0. So the fastest rate at 250 °C moved over a hundredfold on 17 of 75 faces. Both searches share their potentials and their rules for sites, and can miss the same path. These are calculated steps on ideal slabs, and no forecast of whether or where a film grows, even where the methods agree. A rule that we built on such steps called 22 of 50 published cases of selective deposition rightly (44%), where always saying “no selectivity” gets 25."], "members": [{"member": "SiMe₃(NMe₂) [(dimethylamino)trimethylsilane]", "note": "Ru(EtCp)₂ → C₁₄H₁₇Ru* + H*, by C–H scission.", "r²SCAN+rVV10": 1.17, "rev-vdW-DF2": 1.46, "optB88-vdW": 1.28}, {"member": "aniline", "note": "Ru(EtCp)₂ → C₁₄H₁₇Ru* + H*, by C–H scission.", "r²SCAN+rVV10": 2.04, "rev-vdW-DF2": 2.2, "optB88-vdW": 1.88}]}, {"quantity": "the whole precursor's adsorption energy on the layer with one molecule missing, in eV", "methods_and_checks": ["Plane-wave PAW DFT on slabs in the DFT code. Learned potentials proposed the structures, r²SCAN+rVV10 converged them, and any other method is a single point on those. Energies have no zero-point terms. Each member has the fastest of its searched reactions, by transition-state theory at 250 °C and 10 Pa, so the sort can change along the series. A product can fall back until its by-product leaves, or until a further step uses it up, which is assumed to take a second. An H atom that splits off an arriving molecule on a metal is assumed not to return. The layer is one packing in a small periodic cell, on an ideal slab, and a missing molecule repeats in every cell. A real layer has a range of gaps, and boundaries and dirt, and can spread aside to make room. A co-reactant can also change it, as by hydrolysing a silane's remaining ligands. So these numbers don't say whether a real film grows. No barrier in a layer has been checked against a measurement. Forty cases on layers were searched again, from another seed and with twice the effort. In r²SCAN+rVV10, 76 bound states moved by 0.06 eV on average (5% of the binding), and three were lower by 0.2 to 0.9 eV. 126 reactions' tops moved by 0.15 eV (13% of their mean distance from the gas's level): 12 were lower by 0.2 to 1.3 eV, and 14 higher by 0.2 to 1.0. So the fastest rate at 250 °C moved over a hundredfold on 17 of 75 faces. Both searches share their potentials and their rules for sites, and can miss the same path. These are calculated steps on ideal slabs, and no forecast of whether or where a film grows, even where the methods agree. A rule that we built on such steps called 22 of 50 published cases of selective deposition rightly (44%), where always saying “no selectivity” gets 25."], "members": [{"member": "SiMe₃(NMe₂) [(dimethylamino)trimethylsilane]", "r²SCAN+rVV10": -1.13, "rev-vdW-DF2": -0.88, "optB88-vdW": -1.19}, {"member": "aniline", "r²SCAN+rVV10": -0.95, "rev-vdW-DF2": -0.79, "optB88-vdW": -1.16}]}, {"quantity": "the energy of the fastest reaction's top on the layer with one molecule missing, from the reactants, in eV", "methods_and_checks": ["Plane-wave PAW DFT on slabs in the DFT code. Learned potentials proposed the structures, r²SCAN+rVV10 converged them, and any other method is a single point on those. Energies have no zero-point terms. Each member has the fastest of its searched reactions, by transition-state theory at 250 °C and 10 Pa, so the sort can change along the series. A product can fall back until its by-product leaves, or until a further step uses it up, which is assumed to take a second. An H atom that splits off an arriving molecule on a metal is assumed not to return. The layer is one packing in a small periodic cell, on an ideal slab, and a missing molecule repeats in every cell. A real layer has a range of gaps, and boundaries and dirt, and can spread aside to make room. A co-reactant can also change it, as by hydrolysing a silane's remaining ligands. So these numbers don't say whether a real film grows. No barrier in a layer has been checked against a measurement. Forty cases on layers were searched again, from another seed and with twice the effort. In r²SCAN+rVV10, 76 bound states moved by 0.06 eV on average (5% of the binding), and three were lower by 0.2 to 0.9 eV. 126 reactions' tops moved by 0.15 eV (13% of their mean distance from the gas's level): 12 were lower by 0.2 to 1.3 eV, and 14 higher by 0.2 to 1.0. So the fastest rate at 250 °C moved over a hundredfold on 17 of 75 faces. Both searches share their potentials and their rules for sites, and can miss the same path. These are calculated steps on ideal slabs, and no forecast of whether or where a film grows, even where the methods agree. A rule that we built on such steps called 22 of 50 published cases of selective deposition rightly (44%), where always saying “no selectivity” gets 25."], "members": [{"member": "SiMe₃(NMe₂) [(dimethylamino)trimethylsilane]", "note": "Ru(EtCp)₂ → C₁₄H₁₇Ru* + H*, by C–H scission.", "r²SCAN+rVV10": 0.01, "rev-vdW-DF2": 0.38, "optB88-vdW": 0.1}, {"member": "aniline", "note": "Ru(EtCp)₂ → C₁₄H₁₇Ru* + H*, by C–H scission. Somewhere on its path inhibitors have moved across the face, with no barrier calculated for that.", "r²SCAN+rVV10": 0.67, "rev-vdW-DF2": 0.75, "optB88-vdW": 0.35}]}]}